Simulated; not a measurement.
{"reaction": "Pt(CH3)2 + N2H4 → Pt(CH3)2(NH2)2", "what": "Oxidative addition in the gas: the metal inserts into the N–NH2 bond of N2H4.", "about": "One reaction of two uncharged molecules in the gas. The first is a precursor for atomic layer or chemical vapour deposition, a fragment of one or the product of its earlier exchanges, and the other a co-reactant, etchant, by-product or radical that it may meet. Such reactions run where doses overlap, and are only analogues of those on a surface. The reaction was listed by rule, so the same pair may react faster in another way, and its molecules may never have been made. Each is taken as a monomer, though some, such as BH3 and many of Al's, dimerise. Formulas show which atoms are joined, and no multiple bonds.", "method": {"program": "PySCF 2.15.1, in Gaussian basis sets with density fitting. Elements beyond Kr have scalar-relativistic core potentials, and lighter ones no relativity.", "search": "The learned potential OrbMol-v2 searched each molecule's shapes, conformers and spins. It sought the path from random guesses with the bonds half made, and by drawing the free molecules together, and followed each saddle down on both sides. Isomers of one complex are taken to interconvert freely.", "structures": "The lowest few forms of each molecule and the lowest path's saddles were relaxed in ωB97X-D3(BJ), in def2-TZVP with def2-SVP on C and H. So were that path's intermediates, and the reactants' complex and the deepest one where the potential binds them by over 34 kJ/mol, in one whole spin. That functional also gave the harmonic vibrations (by finite differences), the dipoles, the Mayer bond orders and the Hirshfeld charges, whose free atoms are spherical, spin-restricted Hartree–Fock ones.", "energies": "Single points on those structures in def2-TZVPD, with no counterpoise correction. ωB97M-V is the main method, and each molecule has the spin that is lowest in it. Open shells are unrestricted, and so is a singlet saddle, pair's complex or molecule with a partly filled d shell, where ωB97X-D3(BJ) finds that lower. Those states were tested for stability only in that functional, from which the others start. The d⁰ molecules of Cr, Ru and Os were tested too, unless a doubt says otherwise, but are taken as open shells only where all four functionals prefer that by 8 kJ/mol or more, since exact exchange favours it. Other singlet molecules are restricted and untested. r²SCAN has no exact exchange, and usually puts barriers too low. Spin–orbit coupling is left out, but for the levels of free O, OH and halogen atoms, which are from separate first-order PBE0 runs in our DFT code.", "CCSD(T)": "On restricted Hartree–Fock orbitals with a frozen core, in def2-TZVPP, plus MP2's change on going to def2-QZVPP. It isn't extrapolated to a complete basis. Transition metals' outer s and p shells, and the d shells of Ga to Br and In to I, are correlated in these valence bases with no counterpoise correction, which overbinds their saddles and complexes (by up to 26 kJ/mol, or 39%, in a few tests in MP2).", "thermal_terms": "Ideal gases at 1 bar, of rigid rotors with unscaled harmonic vibrations, each in one conformer. The entropy of modes under about 100 cm⁻¹ is damped by Grimme's formula. All the methods share these terms.", "rates": "Transition-state theory from the free reactants over each saddle, with Eckart's tunnelling. That is in series with their meeting, as hard spheres 5 Å across, and with the products' parting, by detailed balance with such a meeting (or for a single product, with its falling apart at kT/h). They're forward rates, in the limit of high pressure, with any complex in a steady state. An error of 10 kJ/mol changes one eightfold at 300 °C. The shared entropies' error can be tenfold too, and isn't in the spread."}, "known_errors": ["Against measurements on small molecules, ωB97M-V missed three of our five marks. Its reaction enthalpies are off by 7 kJ/mol on average (8%) in 27 cases with no transition metal, which passed, and by 20 (24%) in 14 with one, which missed. Its 16 rates of abstraction are off threefold on average, which passed. Its 12 other rates are off twentyfold, and their changes between like cases by 106%, which missed. The worst are its only two of transition metals: Ti(NMe2)4 with NH3 is ten million times too slow, for no known reason, and Fe(CO)4 with H2, which changes spin, 20,000 times too fast. Its 20 activation energies are off by 7 kJ/mol (42%), which missed. In that order CCSD(T), which lacks that Ti case, is off by 6%, 16%, elevenfold, eightfold and 21%. Four more cases have no calculated rate. Nearly all the rates are of silanes and germanes, and none is of Mo, W, Ru, Rh or Ir, nor of an exchange between centres, a silylation, an addition to an oxo or a transfer of O.", "In 47 random cases with a rate, most of them small, a separate search from other random starts gave one over ten times higher in 1 (2%), by 300,000 times, and over ten times lower in 2.", "DFT refines only the potential's lowest saddle for a stage, unless that fails. "], "molecules": {"Pt(CH3)2": {"spin": "singlet", "charges_e": ["Pt +0.17"], "dipole_D": 0.38, "symmetry_number": 2}, "N2H4": {"spin": "singlet", "reacting_bonds": ["N–N 1.42 Å, order 1.08"], "charges_e": ["N -0.23"], "dipole_D": 2.04, "symmetry_number": 2}, "Pt(CH3)2(NH2)2": {"spin": "singlet", "reacting_bonds": ["Pt–N 1.93 Å, order 0.99"], "charges_e": ["Pt +0.49"], "dipole_D": 1.16, "symmetry_number": 2}}, "the_parted_bond_in_the_product": "N–N 3.65 Å, order 0.12", "reaction_enthalpy_at_298_K_kJ_mol": {"ωB97M-V": -108.0, "PW6B95-D3(BJ)": -104.3, "PBE0-D3(BJ)": -112.0, "r²SCAN-D4": -143.8, "CCSD(T)": -135.4, "range": "39.5 kJ/mol, 33% of their mean size", "signs": "agree"}, "of_which_zero_point_kJ_mol": 5.0, "reaction_entropy_at_298_K_J_mol_K": -175.2, "ωB97M-V_reaction_free_energy_at_1_bar_kJ_mol": {"100 °C": -42.6, "200 °C": -25.5, "300 °C": -8.7, "400 °C": 7.7}, "paths": [{"whole_spin": "singlet", "tries": 128, "path": "The lowest found. A lower one may exist.", "stages": [{"no_barrier": "On the potential the free reactants can fall together into an intermediate with both the old and the new bonds with no barrier. ωB97X-D3(BJ) single points at 22 places on that approach, from +2 to -90 kJ/mol over those molecules in their lowest spins, show none over 4 kJ/mol, though one between two of them wouldn't show, and that functional and basis tend to bind more than ωB97M-V does."}, {"saddle_between": "an intermediate with both the old and the new bonds and the product, by descents in DFT", "imaginary_mode_cm-1": "552i", "enthalpy_over_the_free_reactants_at_298_K_kJ_mol": {"ωB97M-V": 63.4, "PW6B95-D3(BJ)": 56.3, "PBE0-D3(BJ)": 49.6, "r²SCAN-D4": 9.9, "CCSD(T)": 29.9, "range": "53.5 kJ/mol, 128% of their mean size", "signs": "agree"}, "of_which_zero_point_kJ_mol": -4.0, "entropy_at_298_K_J_mol_K": -169.2, "parting": ["N–N 2.00 Å, order 0.54"], "forming": ["Pt–N 1.96 Å, order 0.82", "Pt–N 2.22 Å, order 0.44"], "charge_on_the_first_reactants_atoms_e": -0.07, "spin_on_them": 0.4, "structure_Å": "Pt 0.00 0.00 0.00; C 0.59 -1.34 -1.40; H 0.58 -2.34 -0.94; H -0.09 -1.35 -2.27; H 1.61 -1.13 -1.75; C 0.09 1.38 -1.49; H 1.08 1.40 -1.98; H -0.10 2.37 -1.04; H -0.68 1.19 -2.26; N -0.35 -0.46 1.87; H 0.32 -0.35 2.62; H -1.27 -0.64 2.25; N -0.63 1.49 1.52; H -1.58 1.55 1.86; H 0.01 1.85 2.22"}], "lowest_complexes_found": [{"what": "the reactants' complex", "enthalpy_over_the_free_reactants_at_298_K_kJ_mol": {"ωB97M-V": -102.0, "PW6B95-D3(BJ)": -91.2, "PBE0-D3(BJ)": -99.2, "r²SCAN-D4": -99.3, "range": "10.8 kJ/mol, 11% of their mean size", "signs": "agree"}, "entropy_at_298_K_J_mol_K": -150.8, "parting": ["N–N 1.43 Å, order 1.05"], "forming": ["Pt–N 2.20 Å, order 0.36", "Pt–N 3.06 Å, order 0.00"], "charge_on_the_first_reactants_atoms_e": -0.18}, {"what": "an intermediate with both the old and the new bonds", "enthalpy_over_the_free_reactants_at_298_K_kJ_mol": {"ωB97M-V": -76.0, "PW6B95-D3(BJ)": -65.9, "PBE0-D3(BJ)": -71.0, "r²SCAN-D4": -74.3, "range": "10.1 kJ/mol, 14% of their mean size", "signs": "agree"}, "entropy_at_298_K_J_mol_K": -158.4, "parting": ["N–N 1.44 Å, order 0.99"], "forming": ["Pt–N 2.27 Å, order 0.21", "Pt–N 2.27 Å, order 0.21"], "charge_on_the_first_reactants_atoms_e": -0.29}]}], "rates": {"°C": [100, 200, 300, 400], "log10_rate_constant_cm3_per_molecule_and_s": {"ωB97M-V": [-24.0, -22.0, -20.6, -19.6], "PW6B95-D3(BJ)": [-23.1, -21.2, -20.0, -19.0], "PBE0-D3(BJ)": [-22.1, -20.5, -19.3, -18.5], "r²SCAN-D4": [-16.6, -16.1, -15.7, -15.4], "CCSD(T)": [-19.4, -18.3, -17.6, -17.0], "range": [7.4, 5.9, 4.9, 4.2]}, "ωB97M-V_log10_chance_per_collision": [-14.7, -12.7, -11.3, -10.3], "ωB97M-V_limited_at_300_°C_by": "a saddle", "ωB97M-V_tunnelling_factor_at_the_highest_saddle": [1.2, 1.1, 1.1, 1.1]}, "doubts": ["A single product has to lose its energy in collisions, so at a reactor's low pressure the rate can be far lower, or the product may fall apart in another way.", "Some of these results are doubtful; see the notes after them."], "notes_on_the_results": {"doubts": ["The singlet saddle mixes spins (⟨S²⟩ is 0.23 in ωB97M-V, for 0), so one determinant describes it poorly, and nothing was projected out.", "The product's values are for its lowest isomer, whose new ligands are 141° apart. The path may end in a higher isomer that has them side by side, and no way between the two was sought."]}, "run_times": ["search over shapes, conformers and spins, with the learned potential OrbMol-v2, 3 runs (6 to 15 atoms): 16 to 80 s each on 4 vCPUs (AMD EPYC, Intel Xeon).", "ωB97X-D3(BJ) relaxations and vibrations, and single points in four functionals, in PySCF, 2 runs (9 to 15 atoms): 113 to 795 s each on 8 vCPUs (AMD EPYC).", "ωB97X-D3(BJ) relaxations and vibrations, and single points in four functionals, in PySCF (6 atoms): 35 s on 4 vCPUs (AMD EPYC).", "search for a reaction's path, with the learned potential OrbMol-v2, 2 runs (15 atoms): 317 to 418 s each on 16 vCPUs (AMD EPYC).", "ωB97X-D3(BJ) single points along a path, in PySCF (15 atoms): 718 s on 8 vCPUs (Intel Xeon).", "ωB97X-D3(BJ) saddle search and vibrations, and single points in four functionals, in PySCF (15 atoms): 3,405 s on 8 vCPUs (AMD EPYC).", "ωB97X-D3(BJ) relaxation of a complex, its vibrations, and single points in four functionals, in PySCF, 2 runs (15 atoms): 603 to 604 s each on 8 vCPUs (AMD EPYC).", "CCSD(T) in a triple-zeta basis, and MP2 in that and a quadruple-zeta one, in PySCF, 2 runs (15 atoms): 1,203 to 1,345 s each on 16 vCPUs (AMD EPYC).", "CCSD(T) in a triple-zeta basis, and MP2 in that and a quadruple-zeta one, in PySCF (9 atoms): 255 s on 8 vCPUs (Intel Xeon).", "CCSD(T) in a triple-zeta basis, and MP2 in that and a quadruple-zeta one, in PySCF (6 atoms): 22 s on 4 vCPUs (AMD EPYC)."]}